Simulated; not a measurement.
{"series": "Reactions with GeH2 in the gas: insertion, at a precursor's H", "what_changes": "the precursor, which may be a fragment of one or the product of its earlier exchanges, and may never have been made", "about": "These values are gathered from the members' own records, and the series may have further members that aren't given here. A pair of members is compared in the methods that have both. The methods disagree on it if two put it in opposite orders, each by more than any stated margin, and it's otherwise too close to tell if one is within that margin. Signs are counted likewise. A percentage is null where the mean size is within the margin. Agreement between methods doesn't show that they're right.", "quantities": [{"quantity": "the reaction's enthalpy at 298 K, in kJ/mol", "methods_and_checks": ["Single points in def2-TZVPD in PySCF, on ωB97X-D3(BJ) structures (or in a few cases ωB97X-V's) that the learned potential OrbMol-v2 proposed, with harmonic thermal terms. Each is one reaction of free molecules in the gas, which was listed by rule, and the pair may react faster in another way. Against measurements on small molecules, ωB97M-V missed three of our five marks. Its reaction enthalpies are off by 7 kJ/mol on average (8%) in 27 cases with no transition metal, which passed, and by 20 (24%) in 14 with one, which missed. Its 16 rates of abstraction are off threefold on average, which passed. Its 12 other rates are off twentyfold, and their changes between like cases by 106%, which missed. The worst are its only two of transition metals: Ti(NMe2)4 with NH3 is ten million times too slow, for no known reason, and Fe(CO)4 with H2, which changes spin, 20,000 times too fast. Its 20 activation energies are off by 7 kJ/mol (42%), which missed. In that order CCSD(T), which lacks that Ti case, is off by 6%, 16%, elevenfold, eightfold and 21%. Four more cases have no calculated rate. Nearly all the rates are of silanes and germanes, and none is of Mo, W, Ru, Rh or Ir, nor of an exchange between centres, a silylation, an addition to an oxo or a transfer of O."], "members": [{"member": "AlH(CH3)2 + GeH2 → Al(GeH3)(CH3)2", "note": "Its own record has doubts.", "ωB97M-V": -177.4, "PW6B95-D3(BJ)": -183.7, "PBE0-D3(BJ)": -201.9, "r²SCAN-D4": -205.5}, {"member": "GeH4 + GeH2 → GeH3GeH3", "note": "Its own record has doubts.", "ωB97M-V": -180.5, "PW6B95-D3(BJ)": -184.6, "PBE0-D3(BJ)": -201.0, "r²SCAN-D4": -205.0}, {"member": "RhH(CO)4 + GeH2 → Rh(GeH3)(CO)4", "note": "Its own record has doubts.", "ωB97M-V": -201.0, "PW6B95-D3(BJ)": -207.6, "PBE0-D3(BJ)": -222.5, "r²SCAN-D4": -227.8}, {"member": "SiH(CH3)3 + GeH2 → CH3Si(CH3)2GeH3", "note": "Its own record has doubts.", "ωB97M-V": -165.7, "PW6B95-D3(BJ)": -170.1, "PBE0-D3(BJ)": -189.2, "r²SCAN-D4": -191.8}, {"member": "SiH(N(CH3)2)3 + GeH2 → CH3N(CH3)Si(GeH3)(N(CH3)2)N(CH3)CH3", "note": "Its own record has doubts.", "ωB97M-V": -163.1, "PW6B95-D3(BJ)": -168.3, "PBE0-D3(BJ)": -186.0, "r²SCAN-D4": -188.7}, {"member": "SiH2Cl2 + GeH2 → GeH3SiHCl2", "note": "Its own record has doubts.", "ωB97M-V": -165.4, "PW6B95-D3(BJ)": -170.7, "PBE0-D3(BJ)": -188.9, "r²SCAN-D4": -191.6}, {"member": "SiH2I2 + GeH2 → GeH3SiHI2", "note": "Its own record has doubts.", "ωB97M-V": -173.6, "PW6B95-D3(BJ)": -180.2, "PBE0-D3(BJ)": -197.7, "r²SCAN-D4": -199.6}, {"member": "SiH3N(CH3)2 + GeH2 → CH3N(CH3)SiH2GeH3", "note": "Its own record has doubts.", "ωB97M-V": -164.6, "PW6B95-D3(BJ)": -169.4, "PBE0-D3(BJ)": -188.7, "r²SCAN-D4": -192.4}, {"member": "SiH4 + GeH2 → GeH3SiH3", "note": "Its own record has doubts.", "ωB97M-V": -165.7, "PW6B95-D3(BJ)": -170.8, "PBE0-D3(BJ)": -189.4, "r²SCAN-D4": -192.7}, {"member": "SiHCl3 + GeH2 → GeH3SiCl3", "note": "Its own record has doubts.", "ωB97M-V": -168.1, "PW6B95-D3(BJ)": -173.5, "PBE0-D3(BJ)": -191.5, "r²SCAN-D4": -193.7}, {"member": "TaH3Cp2 + GeH2 → TaH2(GeH3)Cp2 (Cp is cyclopentadienyl, C5H5)", "note": "Its own record has doubts.", "ωB97M-V": -205.6, "PW6B95-D3(BJ)": -213.6, "PBE0-D3(BJ)": -226.3, "r²SCAN-D4": -223.1}, {"member": "WH2Cp2 + GeH2 → WH(GeH3)Cp2 (Cp is cyclopentadienyl, C5H5)", "note": "Its own record has doubts.", "ωB97M-V": -197.4, "PW6B95-D3(BJ)": -203.3, "PBE0-D3(BJ)": -214.8, "r²SCAN-D4": -212.5}], "agreement": {"margin": 4.0, "all methods": {"on_each_member's_sign": {"agree": 12, "disagree": 0}, "on_each_pair's_order": {"agree": 47, "disagree": 1, "too_close_to_tell": 18}}, "PW6B95-D3(BJ) against ωB97M-V": {"on_each_member's_sign": {"agree": 12, "disagree": 0}, "on_each_pair's_order": {"agree": 49, "disagree": 0, "too_close_to_tell": 17}, "mean_difference": -5.64, "mean_absolute_difference_as_percent_of_the_mean_size": 3.2, "mean_absolute_difference_in_changes_between_members_as_percent_of_their_mean_size": 7.4}, "PBE0-D3(BJ) against ωB97M-V": {"on_each_member's_sign": {"agree": 12, "disagree": 0}, "on_each_pair's_order": {"agree": 47, "disagree": 0, "too_close_to_tell": 19}, "mean_difference": -22.5, "mean_absolute_difference_as_percent_of_the_mean_size": 12.7, "mean_absolute_difference_in_changes_between_members_as_percent_of_their_mean_size": 13.0}, "r²SCAN-D4 against ωB97M-V": {"on_each_member's_sign": {"agree": 12, "disagree": 0}, "on_each_pair's_order": {"agree": 48, "disagree": 1, "too_close_to_tell": 17}, "mean_difference": -24.7, "mean_absolute_difference_as_percent_of_the_mean_size": 13.9, "mean_absolute_difference_in_changes_between_members_as_percent_of_their_mean_size": 23.0}}}, {"quantity": "the enthalpy of the fastest path's highest saddle over the free reactants at 298 K, in kJ/mol", "methods_and_checks": ["Single points in def2-TZVPD in PySCF, on ωB97X-D3(BJ) structures (or in a few cases ωB97X-V's) that the learned potential OrbMol-v2 proposed, with harmonic thermal terms. Each is one reaction of free molecules in the gas, which was listed by rule, and the pair may react faster in another way. Against measurements on small molecules, ωB97M-V missed three of our five marks. Its reaction enthalpies are off by 7 kJ/mol on average (8%) in 27 cases with no transition metal, which passed, and by 20 (24%) in 14 with one, which missed. Its 16 rates of abstraction are off threefold on average, which passed. Its 12 other rates are off twentyfold, and their changes between like cases by 106%, which missed. The worst are its only two of transition metals: Ti(NMe2)4 with NH3 is ten million times too slow, for no known reason, and Fe(CO)4 with H2, which changes spin, 20,000 times too fast. Its 20 activation energies are off by 7 kJ/mol (42%), which missed. In that order CCSD(T), which lacks that Ti case, is off by 6%, 16%, elevenfold, eightfold and 21%. Four more cases have no calculated rate. Nearly all the rates are of silanes and germanes, and none is of Mo, W, Ru, Rh or Ir, nor of an exchange between centres, a silylation, an addition to an oxo or a transfer of O."], "members": [{"member": "GeH4 + GeH2 → GeH3GeH3", "note": "Its own record has doubts.", "ωB97M-V": -23.2, "PW6B95-D3(BJ)": -39.9, "PBE0-D3(BJ)": -50.2, "r²SCAN-D4": -58.2}, {"member": "RhH(CO)4 + GeH2 → Rh(GeH3)(CO)4", "note": "Its own record has doubts.", "ωB97M-V": -18.2, "PW6B95-D3(BJ)": -48.6, "PBE0-D3(BJ)": -62.2, "r²SCAN-D4": -79.4}, {"member": "SiH(CH3)3 + GeH2 → CH3Si(CH3)2GeH3", "note": "Its own record has doubts.", "ωB97M-V": -27.0, "PW6B95-D3(BJ)": -36.3, "PBE0-D3(BJ)": -52.0, "r²SCAN-D4": -59.7}, {"member": "SiH(N(CH3)2)3 + GeH2 → CH3N(CH3)Si(GeH3)(N(CH3)2)N(CH3)CH3", "note": "Its own record has doubts.", "ωB97M-V": -35.1, "PW6B95-D3(BJ)": -48.6, "PBE0-D3(BJ)": -58.1, "r²SCAN-D4": -66.3}, {"member": "SiH2Cl2 + GeH2 → GeH3SiHCl2", "note": "Its own record has doubts.", "ωB97M-V": -11.6, "PW6B95-D3(BJ)": -23.8, "PBE0-D3(BJ)": -36.4, "r²SCAN-D4": -43.1}, {"member": "SiH4 + GeH2 → GeH3SiH3", "note": "Its own record has doubts.", "ωB97M-V": -10.6, "PW6B95-D3(BJ)": -22.8, "PBE0-D3(BJ)": -37.9, "r²SCAN-D4": -46.0}, {"member": "SiHCl3 + GeH2 → GeH3SiCl3", "note": "Its own record has doubts.", "ωB97M-V": -5.6, "PW6B95-D3(BJ)": -18.4, "PBE0-D3(BJ)": -31.6, "r²SCAN-D4": -37.6}, {"member": "TaH3Cp2 + GeH2 → TaH2(GeH3)Cp2 (Cp is cyclopentadienyl, C5H5)", "note": "Its own record has doubts.", "ωB97M-V": -81.1, "PW6B95-D3(BJ)": -95.9, "PBE0-D3(BJ)": -100.0, "r²SCAN-D4": -103.1}, {"member": "WH2Cp2 + GeH2 → WH(GeH3)Cp2 (Cp is cyclopentadienyl, C5H5)", "note": "Its own record has doubts.", "ωB97M-V": -28.3, "PW6B95-D3(BJ)": -47.8, "PBE0-D3(BJ)": -57.3, "r²SCAN-D4": -64.0}], "agreement": {"margin": 4.0, "all methods": {"on_each_member's_sign": {"agree": 9, "disagree": 0}, "on_each_pair's_order": {"agree": 28, "disagree": 4, "too_close_to_tell": 4}}, "PW6B95-D3(BJ) against ωB97M-V": {"on_each_member's_sign": {"agree": 9, "disagree": 0}, "on_each_pair's_order": {"agree": 28, "disagree": 2, "too_close_to_tell": 6}, "mean_difference": -15.7, "mean_absolute_difference_as_percent_of_the_mean_size": 58.7, "mean_absolute_difference_in_changes_between_members_as_percent_of_their_mean_size": 28.1}, "PBE0-D3(BJ) against ωB97M-V": {"on_each_member's_sign": {"agree": 9, "disagree": 0}, "on_each_pair's_order": {"agree": 28, "disagree": 4, "too_close_to_tell": 4}, "mean_difference": -27.2, "mean_absolute_difference_as_percent_of_the_mean_size": 101.8, "mean_absolute_difference_in_changes_between_members_as_percent_of_their_mean_size": 30.0}, "r²SCAN-D4 against ωB97M-V": {"on_each_member's_sign": {"agree": 9, "disagree": 0}, "on_each_pair's_order": {"agree": 28, "disagree": 4, "too_close_to_tell": 4}, "mean_difference": -35.2, "mean_absolute_difference_as_percent_of_the_mean_size": 131.6, "mean_absolute_difference_in_changes_between_members_as_percent_of_their_mean_size": 43.4}}}]}